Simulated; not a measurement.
{"series": "Ta clusters on monolayer 1T-SnS₂", "what_changes": "the number of atoms", "about": "These values are gathered from the members' own records, and the series may have further members that aren't given here. A pair of members is compared in the methods that have both. The methods disagree on it if two put it in opposite orders, each by more than any stated margin, and it's otherwise too close to tell if one is within that margin. Signs are counted likewise. A percentage is null where the mean size is within the margin. Agreement between methods doesn't show that they're right.", "quantities": [{"quantity": "energy per atom over the bulk metal, in eV", "methods_and_checks": ["Slab DFT in our DFT code, on the lowest flat and heaped clusters that a search with learned potentials and DFT found. Each semilocal method relaxed those, and any hybrid's or VASP's values are single points. A positive binding is a gain. One that breaks or much stretches a bond of the slab counts as reacted, and is used only where no other was found, or where most clusters react. A cluster is heaped if an atom sits on top of others, or stands over 1.2 Å above one and clearly further from the slab, so an upright one counts. Any other is called flat, and can be tilted, puckered or even three-dimensional. Either may be a saddle. This method missed our own marks against measurements. In r²SCAN+rVV10, dimers' binding on metals had a median error of 47% (0.09 eV; always guessing the measured median gives 34%), too strong in 6 of 14, with the right sign in 10 of 11 changes over 0.1 eV. Lone atoms' binding, nearly all on metals, had a median error of 26% (0.53 eV; always guessing the measured median gives 15%), too strong in 21 of 26, with the right sign in 48 of 62 changes over 0.1 eV. Whether the flat cluster of six is the lower gave the observed wetting in 50 of 59 pairs, and wrongly said 'wets' in 9 and 'does not wet' in 0, while guessing that metals alone are wetted gets 50. No nitride, silica or passivated face was among these. The search can miss a form's lowest cluster, and the slab, its mesh or a sheet's cell can be too small. A search of twice the effort from another seed, on 25 random pairs whose surface mostly stays intact, ended over 0.1 eV lower for 8 of 129 structures and as much higher for 1 (by at most 1.2 eV, or 11% of that one's binding against free atoms). It found 6 forms that the first hadn't, and missed 3. With a denser mesh (and a metal one layer thicker) or a wider sheet, the binding per atom of 12 clusters of four against free atoms moved by at most 0.09 eV (2%). Heaped less flat moved by at most 0.11 eV (10% of its mean size), but for one case whose new search missed the lowest heap, by 2.0 eV."], "members": [{"member": "2 atoms", "note": "The surface reacts, and a lower structure may well have been missed.", "r²SCAN+rVV10": 0.42, "PBEsol": 0.33, "rev-vdW-DF2": 0.01}, {"member": "3 atoms", "note": "The surface reacts, and a lower structure may well have been missed.", "r²SCAN+rVV10": -0.11, "PBEsol": -0.24, "rev-vdW-DF2": -0.58}], "agreement": {"margin": 0.04, "all methods": {"on_each_member's_sign": {"agree": 1, "disagree": 0, "too_close_to_tell": 1}, "on_each_pair's_order": {"agree": 1, "disagree": 0}}, "PBEsol against r²SCAN+rVV10": {"on_each_member's_sign": {"agree": 2, "disagree": 0}, "on_each_pair's_order": {"agree": 1, "disagree": 0}, "mean_difference": -0.11, "mean_absolute_difference_as_percent_of_the_mean_size": 41.5, "mean_absolute_difference_in_changes_between_members_as_percent_of_their_mean_size": 7.5}, "rev-vdW-DF2 against r²SCAN+rVV10": {"on_each_member's_sign": {"agree": 1, "disagree": 0, "too_close_to_tell": 1}, "on_each_pair's_order": {"agree": 1, "disagree": 0}, "mean_difference": -0.44, "mean_absolute_difference_as_percent_of_the_mean_size": 166.0, "mean_absolute_difference_in_changes_between_members_as_percent_of_their_mean_size": 11.3}}}]}